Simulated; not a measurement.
{"property": "nucleation of a metal on a surface: a small cluster, flat against heaped", "metal": "Cu", "atoms": 6, "substrate": "Mo(110), with half a layer of O in threefold hollows (2×1)", "series": ["Cu clusters on Mo(110), with half a layer of O in threefold hollows (2×1), by the number of atoms", "Clusters of 6 atoms on Mo(110), with half a layer of O in threefold hollows (2×1), by the metal", "Clusters of 6 Cu atoms, by the substrate"], "slab": "The slab was cut from the bulk crystal, with 4 atomic layers. The lowest 2 are held at the bulk's places. Its cell has 72 atoms. The pattern of O is borrowed from W(110).", "method": "Plane-wave PAW DFT, with a dipole correction, a 3×3 k-mesh and 0.15 eV of Gaussian smearing, from which the energies are extrapolated to none. r²SCAN+rVV10 (cutoff 570 eV) chose the structures. RPBE (510 eV) and PBEsol (510 eV) relaxed those again wherever they give a value, with no wider search. All are on r²SCAN+rVV10's lattice. In the DFT code each final energy had a search for lower electronic states with collinear spins, which doesn't try every magnetic order. There is no spin–orbit, zero-point or thermal term, and no vibrations were calculated. The free atom is in each method's lowest state, which needn't be the real atom's.", "search": "The learned potentials PET-MAD-S v1.6.0 and PET-OMat-S v1.0.0 (with D3) and a third one relaxed 530 random, grown and altered starts, and any that split or came within 4.3 Å of its periodic image was dropped. r²SCAN+rVV10 at 450 eV on a 2×2 k-mesh shifted off Γ began to relax 20 of their low structures, and went on with 6, of which 3 had the full settings. A potential also chose some of the relaxations' steps, but every structure here ends on DFT's own forces (at most 0.06 eV/Å, or 0.08 in the other relaxed methods).", "definitions": "A cluster is heaped if an atom sits on top of others, or stands over 1.2 Å above one and clearly further from the slab, so an upright one counts. Any other is called flat, and can be tilted, puckered or even three-dimensional. Either may be a saddle. One under which a bond of the slab has parted counts apart, as reacted. Reactions, alloying and defects weren't searched for. But for their difference, the energies are of the lower of flat and heaped, and a positive binding is a gain.", "known_errors": "This method missed our own marks against measurements. In r²SCAN+rVV10, dimers' binding on metals had a median error of 47% (0.09 eV; always guessing the measured median gives 34%), too strong in 6 of 14, with the right sign in 10 of 11 changes over 0.1 eV. Lone atoms' binding, nearly all on metals, had a median error of 26% (0.53 eV; always guessing the measured median gives 15%), too strong in 21 of 26, with the right sign in 48 of 62 changes over 0.1 eV. Whether the flat cluster of six is the lower gave the observed wetting in 50 of 59 pairs, and wrongly said 'wets' in 9 and 'does not wet' in 0, while guessing that metals alone are wetted gets 50. No nitride, silica or passivated face was among these. A search of twice the effort from another seed, on 25 random pairs of this sort, ended over 0.1 eV lower for 8 of 129 structures and as much higher for 1 (by at most 1.2 eV, or 11% of that one's binding against free atoms). It found 6 forms that the first hadn't, and missed 3. With a denser mesh (and a metal one layer thicker) or a wider sheet, the binding per atom of 12 clusters of four against free atoms moved by at most 0.09 eV (2%). Heaped less flat moved by at most 0.11 eV (10% of its mean size), but for one case whose new search missed the lowest heap, by 2.0 eV.", "doubts": ["Some of these results are doubtful; see the notes after them."], "energies_eV": {"heaped less flat, for the whole cluster (positive if flat is lower)": {"r²SCAN+rVV10": 0.26, "RPBE": -0.19, "PBEsol": 0.17}, "binding per atom, against lone adatoms": {"r²SCAN+rVV10": 0.33, "RPBE": 0.19, "PBEsol": 0.26}, "binding of the last atom, against a lone adatom": {"r²SCAN+rVV10": 0.41, "RPBE": 0.35, "PBEsol": 0.31}, "energy per atom over the bulk metal": {"r²SCAN+rVV10": 0.8, "RPBE": 0.7, "PBEsol": 0.8}, "binding per atom, against free atoms": {"r²SCAN+rVV10": 3.34, "RPBE": 2.34, "PBEsol": 3.27}, "binding against two clusters, of 4 and 2 atoms": {"r²SCAN+rVV10": 0.37, "RPBE": 0.17, "PBEsol": 0.17}, "binding against two clusters, of 3 and 3 atoms": {"r²SCAN+rVV10": 0.28, "RPBE": -0.17, "PBEsol": -0.08}}, "agreement_on_the_sign": {"heaped less flat, for the whole cluster (positive if flat is lower)": "the methods disagree", "binding per atom, against lone adatoms": "all 3 methods agree"}, "structures_in_r²SCAN+rVV10": {"surface_cell_ang": [[10.89, 0.0], [-3.63, 10.27]], "flat": {"shape": "planar", "raised_atoms": 0, "distances_between_neighbours_ang": [2.3, 2.34, 2.35, 2.38, 2.38, 2.46, 2.47, 2.52, 2.54], "each_atom's_nearest_in_the_slab_ang": ["O 2.04", "O 2.23", "O 2.06", "O 1.96", "O 1.99", "O 2.00"], "heights_over_the_clean_slab's_highest_atom_but_H_ang": [1.37, 0.85, 1.02, 1.39, 1.08, 1.14], "largest_move_of_a_slab_atom_but_H_ang": 0.29, "bader_charge_e": 0.88, "atoms'_Hirshfeld_moments_muB": [0.0, 0.0, 0.0, 0.0, 0.0, 0.0], "moment_of_the_cell_muB": 0.0, "work_function_eV": 4.35, "binding_within_the_cluster_lifted_off_and_frozen_eV": 11.08, "binding_of_that_frozen_cluster_to_the_slab_eV": 8.94, "distance_to_its_periodic_image_ang": 4.9, "atoms_from_its_middle_ang": ["Cu 1.09 -0.31 0.23", "Cu -1.75 2.74 -0.29", "Cu -1.15 0.31 -0.12", "Cu 0.41 2.05 0.25", "Cu -0.42 -2.13 -0.06", "Cu 1.82 -2.66 0.00"], "nearest_slab_atoms_ang": ["O 1.88 2.38 -1.01", "O -1.95 -2.90 -1.06", "O 3.52 -2.84 -1.03", "O 2.72 -0.19 -1.00", "O -2.87 -0.33 -1.06", "O -3.78 2.25 -1.08", "Mo 2.07 -3.71 -2.33", "Mo -2.42 1.30 -2.32", "Mo 0.20 1.45 -2.26", "Mo 1.10 -1.16 -2.23", "Mo -0.65 4.04 -2.27", "Mo -1.51 -1.24 -2.32", "Mo -3.24 3.91 -2.24", "Mo -0.53 -3.81 -2.25", "O 0.82 4.88 -1.10"]}, "heaped": {"shape": "three-dimensional", "raised_atoms": 1, "distances_between_neighbours_ang": [2.33, 2.33, 2.36, 2.37, 2.39, 2.39, 2.41, 2.49, 2.53, 2.55], "each_atom's_nearest_in_the_slab_ang": ["O 2.54, Mo 2.57, Mo 2.58, Mo 2.80", "O 2.35, Mo 2.60, Mo 2.65", "O 2.19", "O 1.91", "O 1.92", "O 4.10"], "heights_over_the_clean_slab's_highest_atom_but_H_ang": [0.83, 0.9, 0.88, 1.59, 1.53, 3.13], "largest_move_of_a_slab_atom_but_H_ang": 0.26, "bader_charge_e": 0.54, "atoms'_Hirshfeld_moments_muB": [0.0, 0.0, 0.0, 0.0, 0.0, 0.0], "moment_of_the_cell_muB": 0.0, "work_function_eV": 4.17, "binding_within_the_cluster_lifted_off_and_frozen_eV": 11.44, "binding_of_that_frozen_cluster_to_the_slab_eV": 8.31, "distance_to_its_periodic_image_ang": 5.8, "atoms_from_its_middle_ang": ["Cu -1.39 2.26 -0.65", "Cu -0.77 -0.21 -0.58", "Cu -0.02 -2.62 -0.59", "Cu 0.75 1.51 0.11", "Cu 1.46 -0.88 0.05", "Cu -0.02 -0.07 1.65"], "nearest_slab_atoms_ang": ["O 1.89 1.99 -1.34", "O 2.75 -0.59 -1.34", "O -1.94 -3.29 -1.42", "O -2.90 -0.74 -1.42", "O -3.77 1.86 -1.42", "Mo -2.38 0.92 -2.60", "Mo -0.63 3.71 -2.64", "Mo 1.15 -1.45 -2.59", "Mo -1.49 -1.63 -2.63", "Mo -0.54 -4.21 -2.60", "Mo 0.25 1.14 -2.61", "Mo -3.21 3.52 -2.55", "Mo 2.05 -4.02 -2.56", "O 0.84 4.53 -1.45"]}}, "lone_adatom": {"binding_against_the_free_atom_eV": {"r²SCAN+rVV10": 3.0, "RPBE": 2.15, "PBEsol": 3.01}, "in_r²SCAN+rVV10": {"each_atom's_nearest_in_the_slab_ang": ["Mo 2.54, Mo 2.57, Mo 2.65, O 2.75"], "heights_over_the_clean_slab's_highest_atom_but_H_ang": [0.79], "largest_move_of_a_slab_atom_but_H_ang": 0.07, "bader_charge_e": -0.01, "atoms'_Hirshfeld_moments_muB": [0.0], "moment_of_the_cell_muB": 0.0, "work_function_eV": 4.8}}, "free_atom's_unpaired_electrons": {"r²SCAN+rVV10": 1.0, "RPBE": 1.0, "PBEsol": 1.0}, "bulk_metal_cohesive_energy_eV": {"r²SCAN+rVV10": 4.14, "RPBE": 3.04, "PBEsol": 4.08}, "clean_slab_in_r²SCAN+rVV10": {"work_function_eV": 5.16}, "other_runs": "Those of the lone adatom, the clean slab and the other references are in this pair's record of two atoms, and each smaller cluster's in its own.", "notes_on_the_results": {"doubts": ["With 4, 5 and 6 Cu a learned potential gave a lower structure that came too near its periodic image, such as an endless chain, so a larger cell may hold a lower and longer shape.", "With 2 Cu a reacted structure lies lower in r²SCAN+rVV10, so the intact ones that the energies use are only metastable."]}, "run_times": ["relaxations with a learned potential, and not DFT, 5 runs (78 atoms): 1 to 30 s each on one shared H100.", "search for a cluster's structures on the learned potential PET-MAD-S v1.6.0 (78 atoms): 603 s on 8 vCPUs (Intel Xeon).", "search for a cluster's structures on the learned potential PET-OMat-S v1.0.0 (78 atoms): 797 s on 8 vCPUs (Intel Xeon).", "r²SCAN+rVV10 points of a first look at a cluster, in the DFT code, 7 runs (78 atoms): 81 to 186 s each on 8 vCPUs (AMD EPYC).", "r²SCAN+rVV10 points of a first look at a cluster (first steps chosen on PET-MAD-S v1.6.0, corrected to them), in the DFT code, 6 runs (78 atoms): 97 to 299 s each on 8 vCPUs (AMD EPYC, Intel Xeon).", "r²SCAN+rVV10 points of a first look at a cluster (first steps chosen on PET-OMat-S v1.0.0, corrected to them), in the DFT code, 7 runs (78 atoms): 92 to 297 s each on 8 vCPUs (AMD EPYC, AMD EPYC 9755, Intel Xeon).", "r²SCAN+rVV10 points that relax a cluster, in the DFT code, 2 runs (78 atoms): 75 to 209 s each on 8 vCPUs (AMD EPYC, AMD EPYC 9755).", "r²SCAN+rVV10 points that relax a cluster (first steps chosen on PET-OMat-S v1.0.0, corrected to them), in the DFT code, 3 runs (78 atoms): 345 to 571 s each on 8 vCPUs (AMD EPYC, AMD EPYC 9755).", "r²SCAN+rVV10 points that relax a cluster, with the search for lower states (first steps chosen on PET-MAD-S v1.6.0, corrected to them), in the DFT code (78 atoms): 1,072 s on 16 vCPUs (AMD EPYC).", "r²SCAN+rVV10 points that relax a cluster, with the search for lower states (first steps chosen on PET-OMat-S v1.0.0, corrected to them), in the DFT code (78 atoms): 2,533 s on 16 vCPUs (AMD EPYC 9755).", "r²SCAN+rVV10 points that relax a cluster, with the search for lower states, in the DFT code (78 atoms): 968 s on 16 vCPUs (AMD EPYC).", "RPBE points that relax a cluster, with the search for lower states (first steps chosen on PET-MAD-S v1.6.0, corrected to them), in the DFT code (78 atoms): 407 s on 16 vCPUs (AMD EPYC).", "PBEsol points that relax a cluster, with the search for lower states (first steps chosen on PET-MAD-S v1.6.0, corrected to them), in the DFT code (78 atoms): 809 s on 16 vCPUs (Intel Xeon).", "r²SCAN+rVV10 single points of a cluster lifted off its slab, with the search for lower states, in the DFT code, 2 runs (6 atoms): 241 to 273 s each on 8 vCPUs (AMD EPYC 9755).", "RPBE points that relax a cluster, with the search for lower states (first steps chosen on PET-OMat-S v1.0.0, corrected to them), in the DFT code (78 atoms): 464 s on 16 vCPUs (AMD EPYC).", "PBEsol points that relax a cluster, with the search for lower states (first steps chosen on PET-OMat-S v1.0.0, corrected to them), in the DFT code (78 atoms): 477 s on 16 vCPUs (AMD EPYC)."]}